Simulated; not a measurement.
{"series": "Adsorption of RuCp2 on NHx-ended nitrides, beyond DFT", "what_changes": "the nitride", "about": "These values are gathered from the members' own records, and the series may have further members that aren't given here. A pair of members is compared in the methods that have both. The methods disagree on it if two put it in opposite orders, each by more than any stated margin, and it's otherwise too close to tell if one is within that margin. Signs are counted likewise. A percentage is null where the mean size is within the margin. Agreement between methods doesn't show that they're right.", "quantities": [{"quantity": "adsorption energy, in eV", "methods_and_checks": ["Plane-wave PAW DFT, with one adsorbate in a periodic slab's cell. A learned potential proposed the poses, r²SCAN+rVV10 relaxed the best, and the other functionals took its lowest structure, which they relaxed again on metals and left as it was elsewhere, so another form may be lower in them. Each value is for the lowest structure found in which the adsorbate stays whole, counted from the clean slab and the free adsorbate, and is negative for binding. A member that reacted in every start, or in effect in its lowest structure, is missing. Reactions weren't searched for and no barrier was calculated, so a member with no remark on a lower product may be only metastable too. Members can also differ in their cell, as each one's coverage shows, and unlike surfaces in their slab's thickness and in how fully they're ended. The methods beyond DFT are single points on r²SCAN+rVV10's structures. The RPA takes the whole slab and PBEsol's orbitals, and rSE adds renormalised single excitations. A CCSD(T)-corrected value is RPA+rSE's on the slab, or failing that r²SCAN+rVV10's, plus CCSD(T)'s difference from it on a capped cluster."], "members": [{"member": "β-Si₃N₄(0001) with 6.0 NH₂ and 6.0 NH per nm²", "note": "0.7 per nm²; no bond to the surface; in r²SCAN+rVV10 its class is unchecked against measurements; in CCSD(T) its class is unchecked against measurements; a value beyond DFT has a doubt", "CCSD(T)-corrected": -0.47, "RPA+rSE": -0.5, "RPA": -0.39, "r²SCAN+rVV10": -0.56, "rev-vdW-DF2": -0.47, "RPBE-D3": -0.57, "HSE06-D3": -0.62, "ωB97M-V": -0.62}, {"member": "TiN(111), with a full layer of NH in the places of the next N", "note": "1.1 per nm²; no bond to the surface; in r²SCAN+rVV10 its class is unchecked against measurements; in RPA its class is unchecked against measurements", "RPA": -0.54, "r²SCAN+rVV10": -0.63, "rev-vdW-DF2": -0.51, "vdW-DF2": -0.52}], "agreement": {"margin": 0.05, "all methods": {"on_each_member's_sign": {"agree": 2, "disagree": 0}, "on_each_pair's_order": {"agree": 0, "disagree": 0, "too_close_to_tell": 1}}, "r²SCAN+rVV10 against RPA": {"on_each_member's_sign": {"agree": 2, "disagree": 0}, "on_each_pair's_order": {"agree": 1, "disagree": 0}, "mean_difference": -0.13, "mean_absolute_difference_as_percent_of_the_mean_size": 28.0, "mean_absolute_difference_in_changes_between_members_as_percent_of_their_mean_size": 53.3}, "rev-vdW-DF2 against RPA": {"on_each_member's_sign": {"agree": 2, "disagree": 0}, "on_each_pair's_order": {"agree": 0, "disagree": 0, "too_close_to_tell": 1}, "mean_difference": -0.025, "mean_absolute_difference_as_percent_of_the_mean_size": 11.8, "mean_absolute_difference_in_changes_between_members_as_percent_of_their_mean_size": 73.3}}}]}